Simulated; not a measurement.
{"material": "P-3m1 HfS₂(0001) on R-3m Ba₃As₂O₈(0001)", "family": "junctions of semiconductors and insulators", "design": {"substrate": "Ba3As2O8", "film": "HfS2", "fit": 1}, "method": "One abrupt interface between two stoichiometric slabs in vacuum, at 0 K, with the film strained to the substrate. Indices are on the axes of each space group's standard setting. Each crystal was relaxed beforehand in r²SCAN+rVV10 in VASP. The learned potential PET-MAD ranked its faces and endings, and with D3 chose the arrangement, and but for magnetic metals and some other magnets set the film's thinning and inner displacements and each slab's far face, which DFT holds as they are. r²SCAN+rVV10 in our DFT code (PAW, 480 eV, dipole correction) relaxed up to 6 Å on each side of the interface, and the same atoms of each slab alone, for up to three pairs of endings. The values are those of the pair with the highest work of separation less the cost of its two cuts, which is the potential's less what the bare slabs gain in DFT. Band edges are those of the unstrained bulk crystals in HSE06, plus any spin–orbit shift from r²SCAN in VASP, lined up by the atoms' potentials in each slab's middle, and followed to the interface along any field there.", "check_against_measurements": {"summary": "The valence offsets were compared with published measurements on 103 pairs, whatever face was measured, and the conduction offsets on 40, many of them derived from measured gaps. They were 0.91 and 0.93 eV off (root mean square). Half of the valence offsets were within 0.38 eV, but 19 missed by over 1 eV, and the worst by 3.9 eV. Sorted afterwards, those with a face that is said to be made neutral by a partly filled plane, or with a warning of a field, did no better than predicting no change, and those with a gap of over 6 eV were about 1.2 eV off. The work and the dipole are unchecked. About a fifth of the library was added after this comparison: most of its magnets, ordered alloys and semimetals, every crystal of over 24 atoms, and those with Pr, Nd or a noble gas.", "properties": {"valence offset": {"bar": "missed, with a mean error in a change of 0.92 eV, against a bar of 0.35 and 1.76 for predicting no change", "least_change_taken_as_resolved": "0.95 eV"}, "conduction offset": {"bar": "missed, with a mean error in a change of 0.70 eV, against a bar of 0.35 and 1.42 for predicting no change", "least_change_taken_as_resolved": "0.95 eV"}}}, "known_limit": "Our DFT code often warns that a k-mesh, which is shifted off Γ, lacks the crystal's symmetry. For 107 bulk crystals with that warning, the HSE06 gaps were within 0.1 eV of VASP's. Its effect on the slabs is untested.", "warnings": ["Nothing tests how far the two crystals would react in time, or whether this interface could be grown. Other faces, endings or oxygen contents can give very different values."], "substrate": {"formula": "Ba3As2O8", "space_group": "R-3m", "lattice_lengths_A": [5.752, 5.752, 21.204], "face": "(0001)", "cells_in_the_ending": 1, "outer_planes_before_relaxing": "Ba, O₃ at 0.6 Å, As at 1.1 Å, BaO₂ at 2.7 Å", "on_the_relaxed_bare_face": "each element's outermost atom lies at a depth of 0.0 Å for Ba, 0.4 Å for O and 1.0 Å for As", "hse06_gap_eV": 6.27, "r2scan_rvv10_gap_without_spin_orbit_coupling_eV": 5.1, "spin_orbit_coupling_included": true, "bare_ionisation_energy_eV": 5.75, "bare_electron_affinity_eV": -0.51}, "film": {"formula": "HfS2", "space_group": "P-3m1", "lattice_lengths_A": [3.63, 3.63, 5.885], "face": "(0001)", "cells_in_the_ending": 1, "outer_planes_before_relaxing": "S, Hf at 1.4 Å, S at 2.9 Å", "on_the_relaxed_bare_face": "each element's outermost atom lies at a depth of 0.0 Å for S and 1.4 Å for Hf", "note": "The lattice lengths are the unstrained crystal's, and the bare levels the strained film's.", "hse06_gap_eV": 1.85, "r2scan_rvv10_gap_without_spin_orbit_coupling_eV": 1.33, "spin_orbit_coupling_included": true, "bare_ionisation_energy_eV": 6.95, "bare_electron_affinity_eV": 5.11}, "fit": "7 cells of HfS₂(0001) on 3 of Ba₃As₂O₈(0001), with [5-4-10] along [10-10], in 86.0 Å² and 201 atoms; the film is strained by +3.7% and +3.7% in the plane and −2.4% along its normal", "values": {"valence_offset_eV": -0.79, "conduction_offset_eV": -5.21, "work_of_separation_J_per_m2": 0.26, "shortest_distance_across_A": 3.32, "interface_dipole_eV": 0.41, "alignment": "staggered (type II), with the lower conduction edge in HfS₂ and the higher valence edge in Ba₃As₂O₈"}, "standard_errors": {}, "definitions": {"valence_offset_eV": "The film's valence edge less the substrate's.", "conduction_offset_eV": "The film's conduction edge less the substrate's.", "work_of_separation_J_per_m2": "The energy to part the interface into two relaxed slabs, with the film still strained.", "shortest_distance_across_A": "The shortest distance between an atom of the substrate and one of the film.", "interface_dipole_eV": "How far joining raises the film's levels against the substrate's, from where a common vacuum level puts them."}, "search": ["the learned potential PET-MAD, with D3's dispersion, relaxed 32 placings, and has a work of separation of 0.40 J/m² for this one", "Ba₃As₂O₈ ends, before relaxing and in one cell of its face, in Ba, O₃ at 0.6 Å, As at 1.1 Å, BaO₂ at 2.7 Å", "HfS₂ ends, before relaxing and in one cell of its face, in S, Hf at 1.4 Å, S at 2.9 Å"], "other_endings": [], "bonding": "shortest distance across 3.32 Å (S–Ba, the film's atom first); contacts within 1.17 times their covalent radii and 0.7 Å of both atoms' shortest: S–Ba 3.5 per nm² at 3.32–3.41 Å", "structure": {"cell_A": [[0.0, 9.963, 0.0], [-8.628, -4.981, 0.0], [0.0, 0.0, 56.0]], "symbols": "Ba O O O As O Ba O As O O O Ba Ba O O O As O Ba O As O O O Ba Ba O O O As O Ba O As O O O Ba Ba O O O As O Ba O As O O O Ba Ba O O O As O Ba O As O O O Ba Ba O O O As O Ba O As O O O Ba Ba O O O As O Ba O As O O O Ba Ba O O O As O Ba O As O O O Ba Ba O O O As O Ba O As O O O Ba S Hf S S Hf S S Hf S S Hf S S Hf S S Hf S S Hf S S Hf S S Hf S S Hf S S Hf S S Hf S S Hf S S Hf S S Hf S S Hf S S Hf S S Hf S S Hf S S Hf S S Hf S S Hf S S Hf S S Hf S S Hf S S Hf S S Hf S S Hf S", "substrate_atoms": 117, "positions_from_the_learned_potential_A": [[-5.75, -0.0, 6.83], [-1.5, 2.44, 7.26], [-4.24, 2.47, 7.27], [-2.89, 0.08, 7.26], [-2.88, 1.66, 7.86], [-5.75, -0.0, 9.28], [-5.75, 3.33, 9.34], [-2.88, 1.65, 9.55], [-5.75, -0.0, 10.98], [-4.26, 4.18, 11.53], [-7.24, 4.18, 11.53], [-5.75, 1.6, 11.53], [-2.88, 1.66, 12.1], [-5.75, 3.32, 13.75], [-4.36, 0.8, 14.32], [-1.39, 0.8, 14.32], [-2.88, 3.38, 14.32], [-5.75, 0.0, 14.9], [-5.75, 3.32, 16.33], [-2.88, 1.66, 16.46], [-2.88, 4.98, 16.59], [-5.75, 3.32, 18.02], [-7.14, 2.52, 18.6], [-4.36, 2.52, 18.6], [-5.75, 4.92, 18.6], [-5.75, 0.0, 19.17], [-2.88, 1.66, 20.82], [-4.37, 4.12, 21.35], [-7.14, 4.12, 21.36], [-5.75, 1.73, 21.34], [-5.75, 3.32, 21.92], [-2.84, 1.66, 23.33], [-5.76, 0.02, 23.56], [-5.74, 3.29, 23.61], [-2.87, 1.66, 25.04], [-4.25, 0.87, 25.6], [-1.51, 0.87, 25.64], [-2.88, 3.25, 25.62], [-5.74, 3.3, 26.12], [-8.62, 4.98, 6.83], [-4.37, 7.43, 7.26], [-7.12, -2.51, 7.27], [-5.77, 5.06, 7.26], [-5.75, 6.64, 7.86], [-8.63, 4.98, 9.28], [-8.63, -1.66, 9.34], [-5.75, 6.63, 9.55], [-8.63, 4.98, 10.98], [-7.14, -0.8, 11.53], [-1.49, 4.18, 11.53], [-0.0, 1.6, 11.53], [-5.75, -3.32, 12.1], [-0.0, 3.32, 13.75], [-7.24, -4.18, 14.32], [-4.26, 5.78, 14.32], [-5.75, -1.6, 14.32], [-0.0, 0.0, 14.9], [-8.63, -1.66, 16.33], [-5.75, -3.32, 16.46], [-5.75, -0.0, 16.59], [-0.0, 3.32, 18.02], [-1.39, 2.52, 18.6], [-7.24, -2.46, 18.6], [0.0, 4.92, 18.6], [-0.0, 0.0, 19.17], [-5.75, -3.32, 20.82], [-7.25, -0.86, 21.35], [-1.38, 4.12, 21.35], [-0.0, 1.73, 21.34], [-0.0, 3.32, 21.92], [-5.77, 6.6, 23.33], [-0.01, 0.03, 23.58], [-8.62, -1.67, 23.61], [-5.76, 6.63, 25.03], [-7.14, -4.1, 25.64], [-4.39, 5.85, 25.62], [-5.75, -1.73, 25.58], [-8.59, -1.63, 26.12], [-2.87, 4.98, 6.83], [-7.25, 2.44, 7.26], [-1.37, 7.45, 7.27], [-0.01, 5.06, 7.26], [-8.63, 1.66, 7.86], [-2.88, 4.98, 9.28], [-2.87, -1.66, 9.34], [-0.0, 6.63, 9.55], [-2.88, 4.98, 10.98], [-1.39, -0.8, 11.53], [-4.36, -0.8, 11.53], [-2.88, 6.58, 11.53], [-0.0, 6.64, 12.1], [-2.88, -1.66, 13.75], [-1.49, 5.78, 14.32], [-7.14, 0.8, 14.32], [0.0, 8.36, 14.32], [-2.88, 4.98, 14.9], [-2.88, -1.66, 16.33], [0.0, 6.64, 16.46], [-0.0, -0.0, 16.59], [-2.88, -1.66, 18.02], [-4.26, -2.46, 18.6], [-1.49, 7.5, 18.6], [-2.88, -0.06, 18.6], [-2.88, 4.98, 19.17], [0.0, 6.64, 20.82], [-1.49, -0.86, 21.35], [-4.26, -0.86, 21.35], [-2.88, 6.71, 21.34], [-2.88, 8.3, 21.91], [-0.01, 6.61, 23.33], [-2.87, 4.99, 23.58], [-2.88, 8.29, 23.6], [-0.0, 6.64, 25.03], [-1.38, 5.87, 25.64], [-7.26, 0.86, 25.62], [-8.6, 3.25, 25.6], [-2.92, -1.65, 26.09], [-5.13, 5.73, 49.17], [-7.18, -3.52, 47.8], [-6.77, 4.31, 46.43], [-5.14, 5.73, 43.42], [-7.19, -3.52, 42.05], [-6.78, 4.3, 40.68], [-5.14, 5.73, 37.68], [-7.19, -3.52, 36.31], [-6.78, 4.3, 34.94], [-5.15, 5.72, 31.94], [-7.18, -3.51, 30.56], [-6.77, 4.3, 29.2], [-1.43, 6.44, 49.17], [-3.48, 7.15, 47.8], [-3.08, 5.02, 46.43], [-1.44, 6.44, 43.42], [-3.49, 7.15, 42.05], [-3.08, 5.02, 40.68], [-1.44, 6.44, 37.68], [-3.49, 7.15, 36.31], [-3.08, 5.02, 34.94], [-1.44, 6.44, 31.93], [-3.51, 7.12, 30.59], [-3.08, 5.01, 29.18], [-2.66, 2.88, 49.17], [-4.71, 3.59, 47.8], [-4.31, 1.46, 46.43], [-2.67, 2.88, 43.42], [-4.73, 3.59, 42.05], [-4.31, 1.46, 40.68], [-2.67, 2.88, 37.68], [-4.73, 3.59, 36.31], [-4.31, 1.46, 34.94], [-2.66, 2.87, 31.94], [-4.71, 3.58, 30.59], [-4.31, 1.46, 29.17], [-6.36, 2.17, 49.17], [-8.41, 2.88, 47.8], [-8.01, 0.75, 46.43], [-6.37, 2.17, 43.42], [-8.42, 2.88, 42.05], [-8.01, 0.75, 40.68], [-6.37, 2.17, 37.68], [-8.42, 2.88, 36.31], [-8.01, 0.75, 34.94], [-6.37, 2.15, 31.92], [-8.4, 2.86, 30.57], [-8.02, 0.73, 29.16], [-7.59, -1.39, 49.17], [-1.01, 4.31, 47.8], [-0.61, 2.17, 46.43], [-7.6, -1.39, 43.42], [-1.03, 4.3, 42.05], [-0.62, 2.17, 40.68], [-7.6, -1.39, 37.68], [-1.03, 4.3, 36.31], [-0.62, 2.17, 34.94], [-7.59, -1.39, 31.91], [-1.04, 4.32, 30.58], [-0.63, 2.17, 29.2], [-0.2, 0.03, 49.17], [-2.25, 0.75, 47.8], [-1.84, 8.58, 46.43], [-0.21, 0.03, 43.42], [-2.26, 0.75, 42.05], [-1.85, 8.57, 40.68], [-0.21, 0.03, 37.68], [-2.26, 0.75, 36.31], [-1.85, 8.57, 34.94], [-0.2, 0.03, 31.9], [-2.28, 0.74, 30.57], [-1.84, 8.56, 29.22], [-3.9, -0.68, 49.17], [-5.94, 0.04, 47.8], [-5.54, -2.1, 46.43], [-3.9, -0.68, 43.42], [-5.96, 0.03, 42.05], [-5.55, -2.1, 40.68], [-3.9, -0.68, 37.68], [-5.96, 0.03, 36.31], [-5.55, -2.1, 34.94], [-3.91, -0.68, 31.92], [-5.96, 0.02, 30.53], [-5.54, -2.12, 29.16]], "relaxed_positions_A": [[-5.75, -0.0, 6.83], [-1.5, 2.44, 7.26], [-4.24, 2.47, 7.27], [-2.89, 0.08, 7.26], [-2.88, 1.66, 7.86], [-5.75, -0.0, 9.28], [-5.75, 3.33, 9.34], [-2.88, 1.65, 9.55], [-5.75, 0.0, 10.98], [-4.26, 4.18, 11.53], [-7.24, 4.18, 11.53], [-5.75, 1.6, 11.53], [-2.88, 1.66, 12.1], [-5.75, 3.32, 13.75], [-4.36, 0.8, 14.32], [-1.39, 0.8, 14.32], [-2.88, 3.38, 14.32], [-5.75, 0.0, 14.9], [-5.75, 3.32, 16.33], [-2.88, 1.66, 16.46], [-2.88, 4.98, 16.59], [-5.75, 3.32, 18.02], [-7.14, 2.52, 18.6], [-4.36, 2.52, 18.6], [-5.75, 4.92, 18.6], [-5.75, 0.0, 19.17], [-2.88, 1.66, 20.82], [-4.37, 4.12, 21.39], [-7.14, 4.12, 21.39], [-5.75, 1.72, 21.37], [-5.75, 3.32, 21.94], [-2.85, 1.66, 23.4], [-5.76, 0.02, 23.56], [-5.75, 3.3, 23.63], [-2.87, 1.66, 25.09], [-4.25, 0.87, 25.67], [-1.51, 0.86, 25.7], [-2.87, 3.25, 25.69], [-5.74, 3.3, 26.08], [-8.62, 4.98, 6.83], [-4.37, 7.43, 7.26], [-7.12, -2.51, 7.27], [-5.77, 5.06, 7.26], [-5.75, 6.64, 7.86], [-8.63, 4.98, 9.28], [-8.63, -1.66, 9.34], [-5.75, 6.63, 9.55], [-8.63, 4.98, 10.98], [-7.14, -0.8, 11.53], [-1.49, 4.18, 11.53], [0.0, 1.6, 11.53], [-5.75, -3.32, 12.1], [0.0, 3.32, 13.75], [-7.24, -4.18, 14.32], [-4.26, 5.78, 14.32], [-5.75, -1.6, 14.32], [0.0, 0.0, 14.9], [-8.63, -1.66, 16.33], [-5.75, -3.32, 16.46], [-5.75, 0.0, 16.59], [0.0, 3.32, 18.02], [-1.39, 2.52, 18.6], [-7.24, -2.46, 18.6], [0.0, 4.92, 18.6], [0.0, 0.0, 19.17], [-5.75, -3.32, 20.82], [-7.24, -0.86, 21.38], [-1.39, 4.12, 21.38], [-0.0, 1.72, 21.38], [-0.0, 3.32, 21.93], [-5.76, 6.6, 23.39], [-0.0, 0.01, 23.58], [-8.62, -1.67, 23.62], [-5.76, 6.63, 25.09], [-7.14, -4.1, 25.7], [-4.39, 5.85, 25.69], [-5.75, -1.73, 25.65], [-8.61, -1.63, 26.08], [-2.87, 4.98, 6.83], [-7.25, 2.44, 7.26], [-1.37, 7.45, 7.27], [-0.01, 5.06, 7.26], [-8.63, 1.66, 7.86], [-2.88, 4.98, 9.28], [-2.87, -1.66, 9.34], [-0.0, 6.63, 9.55], [-2.88, 4.98, 10.98], [-1.39, -0.8, 11.53], [-4.36, -0.8, 11.53], [-2.88, 6.58, 11.53], [0.0, 6.64, 12.1], [-2.88, -1.66, 13.75], [-1.49, 5.78, 14.32], [-7.14, 0.8, 14.32], [0.0, 8.36, 14.32], [-2.88, 4.98, 14.9], [-2.88, -1.66, 16.33], [0.0, 6.64, 16.46], [0.0, 0.0, 16.59], [-2.88, -1.66, 18.02], [-4.26, -2.46, 18.6], [-1.49, 7.5, 18.6], [-2.88, -0.06, 18.6], [-2.88, 4.98, 19.17], [0.0, 6.64, 20.82], [-1.49, -0.86, 21.38], [-4.26, -0.86, 21.38], [-2.88, 6.7, 21.37], [-2.88, 8.3, 21.93], [-0.01, 6.62, 23.4], [-2.87, 4.99, 23.57], [-2.88, 8.29, 23.62], [-0.0, 6.65, 25.09], [-1.38, 5.86, 25.7], [-7.26, 0.86, 25.68], [-8.61, 3.25, 25.68], [-2.91, -1.66, 26.06], [-5.13, 5.72, 49.17], [-7.17, -3.53, 47.8], [-6.77, 4.3, 46.44], [-5.13, 5.72, 43.43], [-7.19, -3.53, 42.05], [-6.78, 4.3, 40.68], [-5.13, 5.72, 37.68], [-7.19, -3.53, 36.31], [-6.78, 4.3, 34.94], [-5.14, 5.72, 31.92], [-7.19, -3.52, 30.54], [-6.78, 4.3, 29.18], [-1.43, 6.43, 49.17], [-3.48, 7.15, 47.8], [-3.07, 5.01, 46.44], [-1.44, 6.43, 43.43], [-3.49, 7.15, 42.05], [-3.08, 5.01, 40.68], [-1.44, 6.43, 37.68], [-3.49, 7.15, 36.31], [-3.08, 5.01, 34.94], [-1.44, 6.43, 31.92], [-3.51, 7.12, 30.55], [-3.09, 5.01, 29.15], [-2.66, 2.88, 49.17], [-4.71, 3.59, 47.8], [-4.31, 1.45, 46.44], [-2.67, 2.88, 43.43], [-4.72, 3.59, 42.05], [-4.31, 1.45, 40.68], [-2.67, 2.88, 37.68], [-4.72, 3.59, 36.31], [-4.31, 1.45, 34.94], [-2.67, 2.88, 31.92], [-4.71, 3.58, 30.55], [-4.31, 1.46, 29.14], [-6.36, 2.16, 49.17], [-8.41, 2.88, 47.8], [-8.0, 0.74, 46.44], [-6.37, 2.16, 43.43], [-8.42, 2.88, 42.05], [-8.01, 0.74, 40.68], [-6.37, 2.16, 37.68], [-8.42, 2.88, 36.31], [-8.01, 0.74, 34.94], [-6.36, 2.14, 31.91], [-8.41, 2.86, 30.54], [-8.03, 0.74, 29.14], [-7.59, -1.39, 49.17], [-1.01, 4.3, 47.8], [-0.61, 2.17, 46.44], [-7.6, -1.39, 43.43], [-1.03, 4.3, 42.05], [-0.61, 2.16, 40.68], [-7.6, -1.39, 37.68], [-1.03, 4.3, 36.31], [-0.61, 2.16, 34.94], [-7.59, -1.39, 31.9], [-1.04, 4.32, 30.54], [-0.63, 2.16, 29.18], [-0.2, 0.03, 49.17], [-2.24, 0.74, 47.8], [-1.84, 8.57, 46.44], [-0.2, 0.03, 43.43], [-2.26, 0.74, 42.05], [-1.85, 8.57, 40.68], [-0.2, 0.03, 37.68], [-2.26, 0.74, 36.31], [-1.85, 8.57, 34.94], [-0.2, 0.03, 31.91], [-2.28, 0.74, 30.55], [-1.84, 8.56, 29.2], [-3.89, -0.68, 49.17], [-5.94, 0.03, 47.8], [-5.54, -2.1, 46.44], [-3.9, -0.68, 43.43], [-5.96, 0.03, 42.05], [-5.54, -2.11, 40.68], [-3.9, -0.68, 37.68], [-5.96, 0.03, 36.31], [-5.54, -2.11, 34.94], [-3.92, -0.68, 31.9], [-5.96, 0.02, 30.49], [-5.54, -2.12, 29.14]], "largest_force_eV_per_A": 0.019}, "notes_on_the_results": {"warnings": ["In the slab of HfS₂, the elements' potentials have shifted from the bulk's by amounts that differ by 0.35 eV, and their mean places its edges."]}, "run_times": ["structure search with the learned potential PET-MAD and D3 (201 atoms): 391 s on 16 vCPUs (AMD EPYC).", "r²SCAN+rVV10 potentials and edges of a bulk crystal in our DFT code, 2 runs (3 to 13 atoms): 5 to 8 s each on 16 vCPUs (AMD EPYC).", "HSE06 band edges of a bulk crystal in our DFT code, 2 runs (3 to 13 atoms): 8 to 15 s each on 16 vCPUs (AMD EPYC).", "r²SCAN+rVV10 relaxation of a slab in our DFT code, 3 runs (84 to 201 atoms): 56 to 636 s each on 16 vCPUs (AMD EPYC).", "r²SCAN+rVV10 single point of a slab in our DFT code (201 atoms): 343 s on 60 vCPUs (Intel Xeon).", "r²SCAN+rVV10 single point of a slab in our DFT code, 2 runs (84 to 117 atoms): 146 to 165 s each on 16 vCPUs (AMD EPYC, Intel Xeon)."]}